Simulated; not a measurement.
{"series": "Ta at the Σ3 (111)[1-10] symmetric tilt boundary of fcc metals", "what_changes": "the host", "about": "These values are gathered from the members' own records, and the series may have further members that aren't given here. A pair of members is compared in the methods that have both. The methods disagree on it if two put it in opposite orders, each by more than any stated margin, and it's otherwise too close to tell if one is within that margin. Signs are counted likewise. A percentage is null where the mean size is within the margin. Agreement between methods doesn't show that they're right.", "quantities": [{"quantity": "segregation energy, in eV: the guest's lowest form at the boundary less its lowest in the bulk, so negative where it's bound", "methods_and_checks": ["r²SCAN relaxations, from a learned potential's search, with the other methods as single points on those structures, scaled to their own lattices. They're at 0 K, with one guest in a small periodic cell. In our tests on 14 cases in metals, twice the area moved the lowest segregation energy by 0.04 eV on average (6% of the mean size, and at most 0.20 eV), and the change in the work of separation by 0.05 eV on average (5% of the mean size, and at most 0.39 eV). Harder searches on other potentials found a form over 0.05 eV lower, in the bulk or at the boundary, in none of 40 random cases, and on the faces in 1 of 40. This sort missed its lab check, of segregation energies in metals. Differences between guests' enthalpies in one metal were off by 0.43 eV, or 139% of their measured size. The median of three of our higher-energy boundaries stood for a polycrystal. Ours is the lowest site's energy at 0 K, while a measurement is made hot, and averages over many sites."], "members": [{"member": "Cu", "r²SCAN": -0.01, "PBEsol": 0.0, "RPBE": -0.02}, {"member": "Rh", "r²SCAN": -0.08, "PBEsol": -0.08, "RPBE": -0.07}, {"member": "Ir", "r²SCAN": -0.11, "PBEsol": -0.11, "RPBE": -0.1}], "agreement": {"margin": 0.05, "all methods": {"on_each_member's_sign": {"agree": 2, "disagree": 0, "too_close_to_tell": 1}, "on_each_pair's_order": {"agree": 1, "disagree": 0, "too_close_to_tell": 2}}, "PBEsol against r²SCAN": {"on_each_member's_sign": {"agree": 2, "disagree": 0, "too_close_to_tell": 1}, "on_each_pair's_order": {"agree": 2, "disagree": 0, "too_close_to_tell": 1}, "mean_difference": 0.00333, "mean_absolute_difference_as_percent_of_the_mean_size": 5.0, "mean_absolute_difference_in_changes_between_members_as_percent_of_their_mean_size": 10.0}, "RPBE against r²SCAN": {"on_each_member's_sign": {"agree": 2, "disagree": 0, "too_close_to_tell": 1}, "on_each_pair's_order": {"agree": 1, "disagree": 0, "too_close_to_tell": 2}, "mean_difference": 0.00333, "mean_absolute_difference_as_percent_of_the_mean_size": 15.0, "mean_absolute_difference_in_changes_between_members_as_percent_of_their_mean_size": 20.0}}}, {"quantity": "change in the ideal work of separation, in eV for each guest, when the boundary is parted into two free faces, with the guest in its lowest form on or just under either face", "methods_and_checks": ["r²SCAN relaxations, from a learned potential's search, with the other methods as single points on those structures, scaled to their own lattices. They're at 0 K, with one guest in a small periodic cell. In our tests on 14 cases in metals, twice the area moved the lowest segregation energy by 0.04 eV on average (6% of the mean size, and at most 0.20 eV), and the change in the work of separation by 0.05 eV on average (5% of the mean size, and at most 0.39 eV). Harder searches on other potentials found a form over 0.05 eV lower, in the bulk or at the boundary, in none of 40 random cases, and on the faces in 1 of 40. This sort passed its lab check, of the sign of a guest's effect on cohesion in metals. Most of those measurements are loose, and the size of the change is unchecked."], "members": [{"member": "Cu", "r²SCAN": -0.02, "PBEsol": -0.03, "RPBE": -0.01}, {"member": "Rh", "note": "In r²SCAN, on the faces, the cell without the guest is magnetic, which may be an artefact.", "r²SCAN": -0.33, "PBEsol": -0.32, "RPBE": -0.31}, {"member": "Ir", "r²SCAN": -0.33, "PBEsol": -0.28, "RPBE": -0.29}], "agreement": {"margin": 0.05, "all methods": {"on_each_member's_sign": {"agree": 2, "disagree": 0, "too_close_to_tell": 1}, "on_each_pair's_order": {"agree": 2, "disagree": 0, "too_close_to_tell": 1}}, "PBEsol against r²SCAN": {"on_each_member's_sign": {"agree": 2, "disagree": 0, "too_close_to_tell": 1}, "on_each_pair's_order": {"agree": 2, "disagree": 0, "too_close_to_tell": 1}, "mean_difference": 0.0167, "mean_absolute_difference_as_percent_of_the_mean_size": 10.3, "mean_absolute_difference_in_changes_between_members_as_percent_of_their_mean_size": 19.4}, "RPBE against r²SCAN": {"on_each_member's_sign": {"agree": 2, "disagree": 0, "too_close_to_tell": 1}, "on_each_pair's_order": {"agree": 2, "disagree": 0, "too_close_to_tell": 1}, "mean_difference": 0.0233, "mean_absolute_difference_as_percent_of_the_mean_size": 10.3, "mean_absolute_difference_in_changes_between_members_as_percent_of_their_mean_size": 9.7}}}]}